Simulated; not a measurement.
{"formula": "Y3Pt7Au2", "space_group": "R-3m", "property": "Bader charges", "method": {"name": "r²SCAN, with Bader's analysis of the density", "program": "our DFT code", "known_error": "In our tests on over 100 crystals, our DFT code's and VASP's mean charges of an element differed by 0.01 e in the median, and by about 0.3 e at most, in perchlorates, where our DFT code's match a calculation with all the electrons."}, "notes": ["Sites are numbered by element in the order of the structure's list, and are given only where an element's atoms differ by 0.05 e or more.", "A Bader charge is not an oxidation state: in a salt it's usually smaller, and in an alloy it also counts how the atoms share the space.", "Our own script averages the atoms' charges, and gives any maximum of the density on a bond between two like atoms of a non-metal or metalloid to those atoms.", "Electrons between the atoms, as in an electride, count as an atom's unless the density has a maximum there.", "The values leave out spin–orbit coupling."], "values": {"mean_charges_e": {"Y": 1.85, "Pt": -0.67, "Au": -0.44}, "charges_of_unlike_sites_e": {"Y1": 1.9, "Y2": 1.82}, "mean_basin_volumes_Å3": {"Y": 15.1, "Pt": 20.1, "Au": 19.7}}, "structure": {"cell": {"a": 5.419, "c": 26.531}, "sites": [["Y", "3a", 0, 0, 0], ["Y", "6c", 0, 0, 0.1395], ["Pt", "3b", 0, 0, 0.5], ["Pt", "18h", 0.1643, 0.8357, 0.2466], ["Au", "6c", 0, 0, 0.3336]], "relaxed_in": "r²SCAN", "starting_structure": "a guess, made by putting other elements into a known structure and scaling its cell"}, "ground_state": {"method": "r²SCAN", "program": "our DFT code", "energy_above_hull_meV_per_atom": 80, "magnetic_order": "none"}, "run_times": {"this_property": ["Our DFT code, r²SCAN single point with Bader charges (12 atoms, 500 k-points): 37 s on 4 vCPUs (AMD EPYC)."]}}